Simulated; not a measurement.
{"material": "Pm-3m PbTiO₃(100) on P6₃/mmc GaSe(0001)", "family": "junctions of semiconductors and insulators", "design": {"substrate": "GaSe P6_3/mmc", "film": "PbTiO3 Pm-3m", "fit": 1}, "method": "One abrupt interface between two stoichiometric slabs in vacuum, at 0 K, with the film strained to the substrate. Indices are on the axes of each space group's standard setting. Each crystal was relaxed beforehand in r²SCAN+rVV10 in VASP. The learned potential PET-MAD ranked its faces and endings, and with D3 chose the arrangement, and but for magnetic metals and some other magnets set the film's thinning and inner displacements and each slab's far face, which DFT holds as they are. r²SCAN+rVV10 in our DFT code (PAW, 480 eV, dipole correction) relaxed up to 6 Å on each side of the interface, and the same atoms of each slab alone, for up to three pairs of endings. The values are those of the pair with the highest work of separation less the cost of its two cuts, which is the potential's less what the bare slabs gain in DFT. Band edges are those of the unstrained bulk crystals in HSE06, plus any spin–orbit shift from r²SCAN in VASP, lined up by the atoms' potentials in each slab's middle, and followed to the interface along any field there.", "check_against_measurements": {"summary": "The valence offsets were compared with published measurements on 103 pairs, whatever face was measured, and the conduction offsets on 40, many of them derived from measured gaps. They were 0.91 and 0.93 eV off (root mean square). Half of the valence offsets were within 0.38 eV, but 19 missed by over 1 eV, and the worst by 3.9 eV. Sorted afterwards, those with a face that is said to be made neutral by a partly filled plane, or with a warning of a field, did no better than predicting no change, and those with a gap of over 6 eV were about 1.2 eV off. The work and the dipole are unchecked. About a fifth of the library was added after this comparison: most of its magnets, ordered alloys and semimetals, every crystal of over 24 atoms, and those with Pr, Nd or a noble gas.", "properties": {"valence offset": {"bar": "missed, with a mean error in a change of 0.92 eV, against a bar of 0.35 and 1.76 for predicting no change", "least_change_taken_as_resolved": "0.95 eV"}, "conduction offset": {"bar": "missed, with a mean error in a change of 0.70 eV, against a bar of 0.35 and 1.42 for predicting no change", "least_change_taken_as_resolved": "0.95 eV"}}}, "warnings": ["Nothing tests how far the two crystals would react in time, or whether this interface could be grown. Other faces, endings or oxygen contents can give very different values."], "substrate": {"formula": "GaSe", "space_group": "P6_3/mmc", "lattice_lengths_A": [3.757, 3.757, 16.024], "face": "(0001)", "cells_in_the_ending": 1, "outer_planes_before_relaxing": "Se, Ga at 1.2 Å", "on_the_relaxed_bare_face": "each element's outermost atom lies at a depth of 0.0 Å for Se and 1.2 Å for Ga", "hse06_gap_eV": 1.79, "r2scan_rvv10_gap_without_spin_orbit_coupling_eV": 1.41, "spin_orbit_coupling_included": true, "bare_ionisation_energy_eV": 5.44, "bare_electron_affinity_eV": 3.64}, "film": {"formula": "PbTiO3", "space_group": "Pm-3m", "lattice_lengths_A": [3.93, 3.93, 3.93], "face": "(100)", "cells_in_the_ending": 1, "outer_planes_before_relaxing": "TiO₂, PbO at 2.0 Å", "on_the_relaxed_bare_face": "each element's outermost atom lies at a depth of 0.0 Å for O, 0.3 Å for Ti and 1.9 Å for Pb", "note": "The lattice lengths are the unstrained crystal's, and the bare levels the strained film's.", "hse06_gap_eV": 2.71, "r2scan_rvv10_gap_without_spin_orbit_coupling_eV": 1.91, "spin_orbit_coupling_included": true, "bare_ionisation_energy_eV": 6.54, "bare_electron_affinity_eV": 3.83}, "fit": "5 cells of PbTiO₃(100) on 6 of GaSe(0001), with [010] along [11-20], in 73.4 Å² and 197 atoms; the film is strained by −0.6% and −4.4% in the plane and +2.3% along its normal", "values": {"valence_offset_eV": -0.98, "conduction_offset_eV": -0.07, "work_of_separation_J_per_m2": 0.33, "shortest_distance_across_A": 3.15, "interface_dipole_eV": 0.12, "alignment": "between types I and II, as the two conduction edges are nearly level"}, "standard_errors": {}, "definitions": {"valence_offset_eV": "The film's valence edge less the substrate's.", "conduction_offset_eV": "The film's conduction edge less the substrate's.", "work_of_separation_J_per_m2": "The energy to part the interface into two relaxed slabs, with the film still strained.", "shortest_distance_across_A": "The shortest distance between an atom of the substrate and one of the film.", "interface_dipole_eV": "How far joining raises the film's levels against the substrate's, from where a common vacuum level puts them."}, "search": ["the learned potential PET-MAD, with D3's dispersion, relaxed 32 placings of 2 pairs of endings, and has a work of separation of 0.35 J/m² for this one", "GaSe ends, before relaxing and in one cell of its face, in Se, Ga at 1.2 Å", "PbTiO₃ ends, before relaxing and in one cell of its face, in TiO₂, PbO at 2.0 Å"], "other_endings": ["in the same DFT with PbTiO₃ ending in PbO, TiO₂ at 2.0 Å, which ranks 0.05 J/m² behind: valence offset +0.44 eV, conduction offset +1.35 eV, dipole +0.02 eV and work of separation 0.29 J/m², with a bare ionisation energy of 5.02 eV for PbTiO₃ and O–Se nearest across (its joined cell's furthest atom, of Pb, moved 0.38 Å)"], "bonding": "shortest distance across 3.15 Å (O–Se, the film's atom first); contacts within 1.17 times their covalent radii and 0.7 Å of both atoms' shortest: Ti–Se 2.7 per nm² at 3.20–3.21 Å", "structure": {"cell_A": [[3.757, 0.0, 0.0], [0.0, 19.525, 0.0], [0.0, 0.0, 56.0]], "symbols": "Se Ga Ga Se Se Ga Ga Se Se Ga Ga Se Se Ga Ga Se Se Ga Ga Se Se Ga Ga Se Se Ga Ga Se Se Ga Ga Se Se Ga Ga Se Se Ga Ga Se Se Ga Ga Se Se Ga Ga Se Se Ga Ga Se Se Ga Ga Se Se Ga Ga Se Se Ga Ga Se Se Ga Ga Se Se Ga Ga Se Pb O Ti O O Pb O Ti O O Pb O Ti O O Pb O Ti O O Pb O Ti O O Pb O Ti O O Pb O Ti O O Pb O Ti O O Pb O Ti O O Pb O Ti O O Pb O Ti O O Pb O Ti O O Pb O Ti O O Pb O Ti O O Pb O Ti O O Pb O Ti O O Pb O Ti O O Pb O Ti O O Pb O Ti O O Pb O Ti O O Pb O Ti O O Pb O Ti O O Pb O Ti O O Pb O Ti O O Pb O Ti O O", "substrate_atoms": 72, "positions_from_the_learned_potential_A": [[3.76, 2.17, 7.05], [1.88, 1.09, 8.21], [1.88, 1.08, 10.65], [3.76, 2.17, 11.81], [1.88, 1.08, 15.07], [3.76, 2.17, 16.23], [3.76, 2.17, 18.66], [1.88, 1.08, 19.82], [3.76, 2.17, 23.08], [1.88, 1.08, 24.24], [1.89, 1.07, 26.68], [0.01, 2.17, 27.83], [1.88, 5.43, 7.05], [3.76, 4.34, 8.21], [0.0, 4.34, 10.65], [1.88, 5.42, 11.81], [3.76, 4.34, 15.07], [1.88, 5.42, 16.23], [1.88, 5.42, 18.66], [3.76, 4.34, 19.82], [1.88, 5.42, 23.08], [3.76, 4.35, 24.25], [0.0, 4.35, 26.71], [1.88, 5.46, 27.86], [3.76, 8.68, 7.05], [1.88, 7.6, 8.21], [1.88, 7.59, 10.65], [3.76, 8.68, 11.81], [1.88, 7.59, 15.07], [3.76, 8.68, 16.23], [3.76, 8.68, 18.66], [1.88, 7.59, 19.82], [3.76, 8.68, 23.08], [1.88, 7.59, 24.23], [1.88, 7.61, 26.66], [0.0, 8.67, 27.81], [1.88, 11.94, 7.05], [3.76, 10.85, 8.21], [0.0, 10.85, 10.65], [1.88, 11.93, 11.81], [3.76, 10.85, 15.07], [1.88, 11.93, 16.23], [1.88, 11.93, 18.66], [3.76, 10.85, 19.82], [1.88, 11.93, 23.08], [3.76, 10.85, 24.24], [0.0, 10.84, 26.68], [1.88, 11.93, 27.83], [3.76, 15.19, 7.05], [1.88, 14.1, 8.21], [1.88, 14.1, 10.65], [3.76, 15.19, 11.81], [1.88, 14.1, 15.07], [3.76, 15.19, 16.23], [3.76, 15.19, 18.66], [1.88, 14.1, 19.82], [3.76, 15.19, 23.08], [1.88, 14.1, 24.23], [1.88, 14.1, 26.67], [0.0, 15.17, 27.84], [1.88, 18.44, 7.05], [3.76, 17.36, 8.21], [0.0, 17.35, 10.65], [1.88, 18.44, 11.81], [0.0, 17.36, 15.07], [1.88, 18.44, 16.23], [1.88, 18.44, 18.66], [0.0, 17.36, 19.82], [1.88, 18.44, 23.08], [3.76, 17.35, 24.24], [0.0, 17.31, 26.68], [1.88, 18.4, 27.84], [3.71, 4.49, 48.95], [1.83, 2.02, 48.93], [1.83, 2.25, 47.02], [3.71, 1.96, 47.01], [1.83, 4.04, 46.99], [3.71, 4.26, 44.94], [1.83, 2.07, 44.96], [1.83, 2.15, 42.96], [3.71, 2.15, 42.96], [1.83, 4.1, 42.96], [3.71, 4.1, 40.95], [1.83, 2.15, 40.95], [1.83, 2.15, 38.94], [3.71, 2.15, 38.94], [1.83, 4.1, 38.94], [3.71, 4.1, 36.93], [1.83, 2.15, 36.93], [1.83, 2.23, 34.97], [3.71, 2.03, 34.95], [1.83, 4.06, 34.97], [3.71, 4.23, 32.66], [1.83, 2.05, 32.96], [1.83, 2.18, 31.11], [3.71, 2.06, 30.97], [1.83, 4.02, 31.0], [3.71, 0.58, 48.95], [1.83, 17.64, 48.93], [1.83, 17.87, 47.02], [3.71, 17.58, 47.01], [1.83, 0.14, 46.99], [3.71, 0.36, 44.94], [1.83, 17.69, 44.96], [1.83, 17.77, 42.96], [3.71, 17.77, 42.96], [1.83, 0.2, 42.96], [3.71, 0.2, 40.95], [1.83, 17.77, 40.95], [1.83, 17.77, 38.94], [3.71, 17.77, 38.94], [1.83, 0.2, 38.94], [3.71, 0.2, 36.93], [1.83, 17.77, 36.93], [1.83, 17.81, 34.97], [3.71, 17.68, 34.89], [1.83, 0.14, 34.95], [3.71, 0.29, 32.92], [1.83, 17.73, 32.86], [1.83, 17.89, 30.97], [3.71, 17.67, 30.76], [1.83, 0.17, 30.92], [3.71, 16.2, 48.95], [1.83, 13.74, 48.93], [1.83, 13.97, 47.02], [3.71, 13.68, 47.01], [1.83, 15.76, 46.99], [3.71, 15.98, 44.94], [1.83, 13.78, 44.96], [1.83, 13.86, 42.96], [3.71, 13.86, 42.96], [1.83, 15.82, 42.96], [3.71, 15.82, 40.95], [1.83, 13.86, 40.95], [1.83, 13.86, 38.94], [3.71, 13.86, 38.94], [1.83, 15.82, 38.94], [3.71, 15.82, 36.93], [1.83, 13.86, 36.93], [1.83, 13.94, 34.95], [3.71, 13.77, 34.96], [1.83, 15.78, 34.97], [3.71, 15.98, 32.72], [1.83, 13.87, 32.92], [1.83, 13.94, 31.07], [3.71, 13.73, 30.81], [1.83, 15.75, 30.93], [3.71, 12.3, 48.95], [1.83, 9.83, 48.93], [1.83, 10.06, 47.02], [3.71, 9.77, 47.01], [1.83, 11.85, 46.99], [3.71, 12.07, 44.94], [1.83, 9.88, 44.96], [1.83, 9.96, 42.96], [3.71, 9.96, 42.96], [1.83, 11.91, 42.96], [3.71, 11.91, 40.95], [1.83, 9.96, 40.95], [1.83, 9.96, 38.94], [3.71, 9.96, 38.94], [1.83, 11.91, 38.94], [3.71, 11.91, 36.93], [1.83, 9.96, 36.93], [1.83, 10.04, 34.98], [3.71, 9.82, 34.92], [1.83, 11.85, 34.96], [3.71, 12.0, 32.73], [1.83, 9.81, 32.93], [1.83, 9.98, 31.08], [3.71, 9.92, 30.82], [1.83, 11.84, 31.12], [3.71, 8.39, 48.95], [1.83, 5.93, 48.93], [1.83, 6.16, 47.02], [3.71, 5.87, 47.01], [1.83, 7.95, 46.99], [3.71, 8.17, 44.94], [1.83, 5.97, 44.96], [1.83, 6.05, 42.96], [3.71, 6.05, 42.96], [1.83, 8.01, 42.96], [3.71, 8.01, 40.95], [1.83, 6.05, 40.95], [1.83, 6.05, 38.94], [3.71, 6.05, 38.94], [1.83, 8.01, 38.94], [3.71, 8.01, 36.93], [1.83, 6.05, 36.93], [1.83, 6.09, 34.96], [3.71, 5.98, 34.91], [1.83, 7.94, 34.95], [3.71, 8.07, 32.96], [1.83, 6.06, 32.86], [1.83, 6.18, 30.98], [3.71, 5.94, 30.78], [1.83, 7.96, 30.84]], "relaxed_positions_A": [[3.76, 2.17, 7.05], [1.88, 1.09, 8.21], [1.88, 1.08, 10.65], [3.76, 2.17, 11.81], [1.88, 1.08, 15.07], [3.76, 2.17, 16.23], [3.76, 2.17, 18.66], [1.88, 1.08, 19.82], [3.76, 2.17, 23.08], [1.88, 1.08, 24.24], [1.88, 1.07, 26.67], [0.0, 2.17, 27.81], [1.88, 5.43, 7.05], [3.76, 4.34, 8.21], [0.0, 4.34, 10.65], [1.88, 5.42, 11.81], [3.76, 4.34, 15.07], [1.88, 5.42, 16.23], [1.88, 5.42, 18.66], [3.76, 4.34, 19.82], [1.88, 5.42, 23.08], [3.76, 4.35, 24.25], [-0.0, 4.36, 26.7], [1.88, 5.45, 27.85], [3.76, 8.68, 7.05], [1.88, 7.6, 8.21], [1.88, 7.59, 10.65], [3.76, 8.68, 11.81], [1.88, 7.59, 15.07], [3.76, 8.68, 16.23], [3.76, 8.68, 18.66], [1.88, 7.59, 19.82], [3.76, 8.68, 23.08], [1.88, 7.6, 24.24], [1.88, 7.61, 26.66], [0.0, 8.67, 27.82], [1.88, 11.94, 7.05], [3.76, 10.85, 8.21], [0.0, 10.85, 10.65], [1.88, 11.93, 11.81], [3.76, 10.85, 15.07], [1.88, 11.93, 16.23], [1.88, 11.93, 18.66], [3.76, 10.85, 19.82], [1.88, 11.93, 23.08], [3.76, 10.85, 24.24], [0.0, 10.84, 26.67], [1.88, 11.93, 27.82], [3.76, 15.19, 7.05], [1.88, 14.1, 8.21], [1.88, 14.1, 10.65], [3.76, 15.19, 11.81], [1.88, 14.1, 15.07], [3.76, 15.19, 16.23], [3.76, 15.19, 18.66], [1.88, 14.1, 19.82], [3.76, 15.19, 23.08], [1.88, 14.1, 24.24], [1.88, 14.1, 26.67], [0.0, 15.18, 27.84], [1.88, 18.44, 7.05], [3.76, 17.36, 8.21], [0.0, 17.35, 10.65], [1.88, 18.44, 11.81], [0.0, 17.36, 15.07], [1.88, 18.44, 16.23], [1.88, 18.44, 18.66], [0.0, 17.36, 19.82], [1.88, 18.44, 23.08], [3.76, 17.35, 24.24], [-0.0, 17.32, 26.67], [1.88, 18.41, 27.83], [3.71, 4.49, 48.96], [1.83, 2.03, 48.94], [1.83, 2.26, 47.03], [3.71, 1.96, 47.02], [1.83, 4.05, 47.0], [3.71, 4.27, 44.95], [1.83, 2.07, 44.97], [1.83, 2.15, 42.97], [3.71, 2.15, 42.97], [1.83, 4.1, 42.97], [3.71, 4.1, 40.96], [1.83, 2.15, 40.96], [1.83, 2.15, 38.95], [3.71, 2.15, 38.95], [1.83, 4.1, 38.95], [3.71, 4.1, 36.94], [1.83, 2.15, 36.94], [1.83, 2.23, 34.98], [3.71, 2.04, 34.96], [1.83, 4.07, 34.98], [3.71, 4.21, 32.66], [1.83, 2.07, 32.96], [1.83, 2.17, 31.11], [3.71, 2.07, 30.97], [1.83, 4.02, 31.0], [3.71, 0.58, 48.96], [1.83, 17.65, 48.94], [1.83, 17.88, 47.03], [3.71, 17.58, 47.02], [1.83, 0.14, 47.0], [3.71, 0.36, 44.95], [1.83, 17.69, 44.97], [1.83, 17.77, 42.97], [3.71, 17.77, 42.97], [1.83, 0.2, 42.97], [3.71, 0.2, 40.96], [1.83, 17.77, 40.96], [1.83, 17.77, 38.95], [3.71, 17.77, 38.95], [1.83, 0.2, 38.95], [3.71, 0.2, 36.94], [1.83, 17.77, 36.94], [1.83, 17.81, 34.98], [3.71, 17.7, 34.89], [1.83, 0.14, 34.96], [3.71, 0.27, 32.91], [1.83, 17.74, 32.86], [1.83, 17.88, 30.98], [3.71, 17.67, 30.76], [1.83, 0.17, 30.93], [3.71, 16.2, 48.96], [1.83, 13.74, 48.94], [1.83, 13.97, 47.03], [3.71, 13.68, 47.02], [1.83, 15.76, 47.0], [3.71, 15.98, 44.95], [1.83, 13.79, 44.97], [1.83, 13.87, 42.97], [3.71, 13.87, 42.97], [1.83, 15.82, 42.97], [3.71, 15.82, 40.96], [1.83, 13.87, 40.96], [1.83, 13.87, 38.95], [3.71, 13.87, 38.95], [1.83, 15.82, 38.95], [3.71, 15.82, 36.94], [1.83, 13.87, 36.94], [1.83, 13.94, 34.96], [3.71, 13.78, 34.95], [1.83, 15.79, 34.98], [3.71, 15.94, 32.72], [1.83, 13.87, 32.92], [1.83, 13.93, 31.06], [3.71, 13.74, 30.8], [1.83, 15.75, 30.94], [3.71, 12.3, 48.96], [1.83, 9.84, 48.94], [1.83, 10.07, 47.03], [3.71, 9.77, 47.02], [1.83, 11.86, 47.0], [3.71, 12.08, 44.95], [1.83, 9.88, 44.97], [1.83, 9.96, 42.97], [3.71, 9.96, 42.97], [1.83, 11.91, 42.97], [3.71, 11.91, 40.96], [1.83, 9.96, 40.96], [1.83, 9.96, 38.95], [3.71, 9.96, 38.95], [1.83, 11.91, 38.95], [3.71, 11.91, 36.94], [1.83, 9.96, 36.94], [1.83, 10.03, 34.98], [3.71, 9.84, 34.92], [1.83, 11.86, 34.96], [3.71, 11.97, 32.73], [1.83, 9.82, 32.92], [1.83, 9.98, 31.08], [3.71, 9.93, 30.82], [1.83, 11.84, 31.11], [3.71, 8.39, 48.96], [1.83, 5.93, 48.94], [1.83, 6.16, 47.03], [3.71, 5.87, 47.02], [1.83, 7.95, 47.0], [3.71, 8.17, 44.95], [1.83, 5.98, 44.97], [1.83, 6.06, 42.97], [3.71, 6.06, 42.97], [1.83, 8.01, 42.97], [3.71, 8.01, 40.96], [1.83, 6.06, 40.96], [1.83, 6.06, 38.95], [3.71, 6.06, 38.95], [1.83, 8.01, 38.95], [3.71, 8.01, 36.94], [1.83, 6.06, 36.94], [1.83, 6.09, 34.97], [3.71, 5.99, 34.91], [1.83, 7.95, 34.96], [3.71, 8.05, 32.94], [1.83, 6.07, 32.86], [1.83, 6.17, 30.98], [3.71, 5.94, 30.77], [1.83, 7.97, 30.85]], "largest_force_eV_per_A": 0.025}, "notes_on_the_results": {"warnings": ["In the slab of PbTiO₃, the elements' potentials have shifted from the bulk's by amounts that differ by 0.29 eV, and their mean places its edges."]}, "run_times": ["structure search with the learned potential PET-MAD and D3 (197 atoms): 499 s on 16 vCPUs (AMD EPYC).", "r²SCAN+rVV10 potentials and edges of a bulk crystal in our DFT code, 2 runs (5 to 8 atoms): 7 s each on 16 vCPUs (AMD EPYC, Intel Xeon).", "HSE06 band edges of a bulk crystal in our DFT code, 2 runs (5 to 8 atoms): 5 to 7 s each on 16 vCPUs (AMD EPYC).", "r²SCAN+rVV10 relaxation of a slab in our DFT code, 5 runs (72 to 197 atoms): 137 to 877 s each on 16 vCPUs (AMD EPYC, Intel Xeon).", "r²SCAN+rVV10 single point of a slab in our DFT code, 2 runs (197 atoms): 332 to 621 s each on 60 vCPUs (Intel Xeon).", "r²SCAN+rVV10 single point of a slab in our DFT code, 3 runs (72 to 125 atoms): 80 to 114 s each on 16 vCPUs (AMD EPYC, Intel Xeon)."]}